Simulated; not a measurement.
{"film": "amorphous In–Ga–Zn oxide (In:Ga:Zn = 2:1:2)", "defect": "an oxygen vacancy", "series": "Oxygen vacancies in amorphous In–Ga–Zn oxide (In:Ga:Zn = 2:1:2), from site to site", "method": "Plane-wave PAW DFT in our DFT code, at the one k-point (¼, ¼, ¼) and at the film's own fixed lattice. r²SCAN found the structures, with the middle of a smooth cutoff at 330 eV in the searches and then at 540 eV. HSE06, DD-PBE0 and HISS are single points at those structures, at 510 eV. DD-PBE0 has 1/ε∞ = 0.265 of exact exchange, by the film's calculated ε∞, and HISS is a double range-separated hybrid. An even number of electrons was relaxed without spin, and then tested for a lower magnetic state in r²SCAN, but in the hybrids only at saddles with a narrow gap. \"HSE06, relaxed\" is no single point, but has each structure converged again in HSE06. At each charge DFT relaxed starting structures about the site, and for a full shell that stayed there a learned potential proposed more. The lowest form at the site was taken, which needn't be the lowest in the cell. Where hops were searched, it then settled, step by step, into any lower minimum that it reaches with its electrons kept, either over less than 0.2 eV or, if that minimum is no hop away, by a way no higher than its lowest hop. Values are for the settled form unless they say otherwise. A vacancy lies at that O site of the perfect film which is left over when all O are matched to those by the least movement, so it can move while trapped electrons stay on some of the same metals. An ionised one often settles at another site, and its main level then includes that move. Annealing, which wasn't done, would let an ionised one find lower sites and the glass close up further about it, and so raise its levels. A hop moves an O or H by over 1.5 Å to another site, or changes what an H is bonded to. It keeps any trapped electrons at every minimum and saddle on its way, and in r²SCAN has a barrier back of at least 0.15 eV. Its barrier is r²SCAN's highest saddle over the start, with no zero-point energy or correction for images. Where it has several, those within 0.1 eV of that one were tested too, and some lower ones, as where its prefactor is large. Its rate adds the waiting time over any of them that lengthens the wait by a quarter or more in some method. An untested one may still be the slowest. A rate is along that one way, and counts no time in any minimum but the start. A hop's end may fall further. A single hop may be undone, so these aren't the activation energies of diffusion. Climbing-image nudged elastic bands (NEBs) ran towards the likeliest neighbouring minima. A saddle was sought at each hump, and any that converged was relaxed down both sides, until saddles, or NEBs with no hump, joined the two ends, or a few rounds had run. The lowest hops found are given, with each sort of end in turn. Rates are from harmonic transition-state theory with quantum modes and no thermal expansion, times Skodje and Truhlar's tunnelling factor for a parabolic barrier. A prefactor is one saddle's rate divided by exp(−barrier/kT), so it includes the zero-point energy, which the barrier leaves out. Every method's rate has r²SCAN's prefactor, in which any other mode within 15 cm⁻¹ of zero counts as 15. The modes are the whole cell's, at the lower cutoff. Structures and charges are r²SCAN's. In, Ga and Zn count as bonded to O within 2.65, 2.35 and 2.5 Å, and to H within 2.45, 2.2 and 2.25. A bond to O is broken or made if it passes that by 0.15 Å on both sides. Coordinates are in Å from the O, the vacant site, the H or the middle of two H.", "film's_making": "The film is modelled by 7 cubic, periodic and stoichiometric cells of 161 atoms, with no surface and no hydrogen of their own. A learned potential cooled each from a melt, at 10 K/ps from 1,900 to 700 K, at no pressure. 1 more of this film's cells was dropped for beginning to crystallise. r²SCAN relaxed the cells to zero pressure, though a cube keeps a shear stress of about 1 GPa, and aged them: it put a vacancy (neutral, and +2) or a proton at each O, or a hydride beside each metal atom, relaxed, undid that and relaxed again, and kept any form that was over 0.04 eV lower with no O–O or metal–metal bond. A wider search can still find lower ones. A sputtered or ALD film isn't made so, and its structure may differ.", "known_errors": "At 34 sites r²SCAN's search was repeated with twice the effort and another seed. Of their 50 lowest barriers, 37 stayed within 0.05 eV. The rest moved by a median of 24%, and three several-fold, mostly as the defect began in another form. At the full cutoff and with opposite finite differences, 12 hops' r²SCAN prefactors moved by 0.08 of a decade (root mean square; 20%), but the harmonic approximation itself wasn't tested. Converged again in cells eight times as large, in r²SCAN at the lower cutoff, 61 barriers moved by 0.10 eV (root mean square; 12% of their mean), and most where the defect rearranges the film widely. Nine more had saddles whose filled level lay over r²SCAN's conduction edge or within 0.3 eV of it, and at least four of those ionised. Even with their electrons kept at the defect, the nine fell by 25% on average (17% in HSE06 at those structures), and two by over 75%. At the same structures, 31 r²SCAN barriers differed in VASP by 0.05 eV (root mean square; 6%). Against the RPA at the same structures, 36 barriers of defects with H were on average 12% lower in r²SCAN, and 7 to 8% in HSE06 and DD-PBE0, while HISS's scattered by 12%. For 24 of bare vacancies, the root mean square difference was 5% in HSE06 and DD-PBE0, 10% in r²SCAN and 14% in HISS. ", "lab_check": "We found no measured barrier or rate that is known to be this defect's, so these values are unchecked. Models of films' anneals and transistors' drift that were built on like calculations have missed their tests against measurements.", "cell": {"atoms": "In28 Ga14 Zn28 O91", "side_Å": 12.62, "film's_density_g/cm³": 6.03}, "site": "cell 3, site 140 (In2Zn2), an O that was chosen at random, apart from its cell's others", "charges": [{"charge": "+2", "start": {"vacant_O_site_in_the_perfect_film,_which_isn't_the_chosen_one": {"its_metals_(and_how_many_O_each_has)": "Zn at 1.91 Å (4 O), Zn at 2.08 Å (4 O), In at 2.09 Å (5 O), In at 2.22 Å (5 O)", "Bader_charge_e": -1.28, "electron's_potential_energy_over_the_mean_at_O_eV": 0.0}}, "search": "21 relaxations at neighbouring places, 49 NEBs and 44 saddles", "hops": [{"hop": "the vacancy moves", "saddles_on_the_way": 1, "film's_change": {"furthest_move": "O by 1.60 Å", "move_over_0.5_Å": "3 O, 3 Zn, 1 Ga and 1 In", "bonds_broken": "1 In–O, 1 Ga–O and 3 Zn–O", "bonds_made": "3 In–O, 1 Ga–O and 2 Zn–O"}, "saddle": {"its_unstable_mode_moves_most": "Zn", "moving_O's_metals": "Zn at 1.90 Å (4 O), In at 2.14 Å (5 O), In at 2.24 Å (5 O)", "atoms_within_3.5_Å_of_the_moving_O_xyz": "O 0.00 0.00 0.00; Zn -0.44 1.18 1.42; In 0.60 -1.68 1.19; In -0.26 0.16 -2.22; O 1.86 0.65 -1.82; Zn 2.01 1.82 -0.30; O -1.45 -2.20 0.72; O 0.72 2.76 0.88; O -0.36 -2.03 -2.35; O -2.29 1.03 2.06; In -3.18 -0.69 0.95; O 0.45 1.05 3.20; O -0.96 2.18 -2.48; O 2.29 -1.16 2.34", "imaginary_wavenumber_cm⁻¹": 81}, "end": {"metals_about_the_emptied_site": "In2Zn"}, "end_over_the_start_eV": {"r²SCAN": 0.57, "HSE06": 0.67, "DD-PBE0": 0.68, "HISS": 0.71, "HSE06, relaxed": 0.66}, "barrier_eV": {"r²SCAN": 0.73, "HSE06": 0.82, "DD-PBE0": 0.83, "HISS": 0.88, "HSE06, relaxed": 0.8}, "barrier's_range_across_methods": {"eV": 0.15, "percent_of_their_mean": 18}, "zero-point_change_eV": -0.01, "rates": {"100 °C": {"prefactor_THz": 18.0, "log10_of_the_rate_per_second": {"r²SCAN": 3.4, "HSE06": 2.2, "DD-PBE0": 2.1, "HISS": 1.4, "HSE06, relaxed": 2.4}, "range_in_decades": 2.0}, "250 °C": {"prefactor_THz": 18.0, "log10_of_the_rate_per_second": {"r²SCAN": 6.2, "HSE06": 5.3, "DD-PBE0": 5.3, "HISS": 4.8, "HSE06, relaxed": 5.5}, "range_in_decades": 1.4}, "400 °C": {"prefactor_THz": 18.0, "log10_of_the_rate_per_second": {"r²SCAN": 7.8, "HSE06": 7.1, "DD-PBE0": 7.1, "HISS": 6.7, "HSE06, relaxed": 7.2}, "range_in_decades": 1.1}}}, {"hop": "the vacancy moves", "saddles_on_the_way": 3, "film's_change": {"furthest_move": "O by 2.78 Å", "move_over_0.5_Å": "6 O, 3 Zn and 2 In", "bonds_broken": "6 In–O and 6 Zn–O", "bonds_made": "5 In–O and 5 Zn–O"}, "saddle": {"its_unstable_mode_moves_most": "O", "moving_O's_metals": "In at 2.04 Å (5 O), In at 2.18 Å (6 O), In at 2.31 Å (6 O)", "atoms_within_3.5_Å_of_the_moving_O_xyz": "O 0.00 0.00 0.00; In 1.91 -0.38 -0.62; In -0.80 -0.81 1.86; In -2.05 0.56 -0.91; O -2.55 -0.13 0.98; O 0.95 -0.07 2.61; O 0.82 -0.18 -2.67; O -2.11 -1.74 -1.28; Zn -0.65 -1.54 -2.52; In 1.26 1.93 2.35; O -1.35 1.64 -2.60; Ga 0.44 1.60 -2.93", "imaginary_wavenumber_cm⁻¹": 36}, "end": {"metals_about_the_emptied_site": "In2Zn"}, "end_over_the_start_eV": {"r²SCAN": 0.2, "HSE06": 0.08, "DD-PBE0": 0.05, "HISS": -0.25, "HSE06, relaxed": 0.07}, "barrier_eV": {"r²SCAN": 1.43, "HSE06": 1.44, "DD-PBE0": 1.43, "HISS": 1.3, "HSE06, relaxed": 1.43}, "barrier's_range_across_methods": {"eV": 0.14, "percent_of_their_mean": 10}, "zero-point_change_eV": 0.06, "rates": {"100 °C": {"prefactor_THz": 1.0, "log10_of_the_rate_per_second": {"r²SCAN": -7.3, "HSE06": -7.4, "DD-PBE0": -7.3, "HISS": -5.6, "HSE06, relaxed": -7.3}, "range_in_decades": 1.8}, "250 °C": {"prefactor_THz": 1.4, "log10_of_the_rate_per_second": {"r²SCAN": -1.6, "HSE06": -1.7, "DD-PBE0": -1.6, "HISS": -0.4, "HSE06, relaxed": -1.6}, "range_in_decades": 1.3}, "400 °C": {"prefactor_THz": 1.7, "log10_of_the_rate_per_second": {"r²SCAN": 1.5, "HSE06": 1.5, "DD-PBE0": 1.5, "HISS": 2.5, "HSE06, relaxed": 1.5}, "range_in_decades": 1.0}}}, {"hop": "the vacancy moves", "saddles_on_the_way": 1, "film's_change": {"furthest_move": "O by 2.46 Å", "move_over_0.5_Å": "8 O, 3 Zn and 2 In", "bonds_broken": "5 In–O, 2 Ga–O and 7 Zn–O", "bonds_made": "5 In–O, 1 Ga–O and 4 Zn–O"}, "saddle": {"its_unstable_mode_moves_most": "O", "moving_O's_metals": "Ga at 1.87 Å (4 O), Zn at 1.99 Å (4 O), Zn at 2.15 Å (5 O)", "atoms_within_3.5_Å_of_the_moving_O_xyz": "O 0.00 0.00 0.00; Ga -1.03 1.33 -0.83; Zn 0.50 -1.74 0.83; Zn 1.81 1.11 0.37; Ga -0.05 -1.67 -1.80; O 0.38 2.66 -0.67; O 1.40 -2.22 -0.91; In -1.47 0.98 2.15; O -2.32 1.78 0.34; O -2.76 -1.09 -0.84; O 2.65 1.07 -1.37; O -1.03 1.42 -2.68; O -1.14 -2.79 1.14; O 2.17 1.09 2.29; O 1.69 -1.90 2.25", "imaginary_wavenumber_cm⁻¹": 161}, "end": {"metals_about_the_emptied_site": "InGaZn2"}, "end_over_the_start_eV": {"r²SCAN": 1.23, "HSE06": 1.16, "DD-PBE0": 1.13, "HISS": 0.86, "HSE06, relaxed": 1.14}, "barrier_eV": {"r²SCAN": 1.9, "HSE06": 2.01, "DD-PBE0": 2.03, "HISS": 2.14, "HSE06, relaxed": 2.0}, "barrier's_range_across_methods": {"eV": 0.24, "percent_of_their_mean": 12}, "zero-point_change_eV": -0.03, "rates": {"100 °C": {"prefactor_THz": 410.0, "log10_of_the_rate_per_second": {"r²SCAN": -11.1, "HSE06": -12.6, "DD-PBE0": -12.8, "HISS": -14.4, "HSE06, relaxed": -12.4}, "range_in_decades": 3.3}, "250 °C": {"prefactor_THz": 430.0, "log10_of_the_rate_per_second": {"r²SCAN": -3.7, "HSE06": -4.7, "DD-PBE0": -4.9, "HISS": -6.0, "HSE06, relaxed": -4.7}, "range_in_decades": 2.3}, "400 °C": {"prefactor_THz": 440.0, "log10_of_the_rate_per_second": {"r²SCAN": 0.4, "HSE06": -0.4, "DD-PBE0": -0.5, "HISS": -1.4, "HSE06, relaxed": -0.3}, "range_in_decades": 1.8}}}]}, {"charge": "0", "start": {"vacant_O_site_in_the_perfect_film": {"its_metals_(and_how_many_O_each_has)": "Zn at 1.93 Å (4 O), Zn at 1.93 Å (4 O), In at 2.16 Å (6 O), In at 2.22 Å (6 O)", "Bader_charge_e": -1.28, "electron's_potential_energy_over_the_mean_at_O_eV": -0.21}, "trapped_electrons": {"of_the_highest_filled_level": "Zn with 3 O has 16% (and gains 0.48 e), Zn with 3 O has 16% (and gains 0.41 e), In with 5 O has 9% (and gains 0.29 e)", "closest_of_those_metals": "Zn–Zn at 2.51 Å, against 3.05 in the perfect film"}}, "search": "14 relaxations at neighbouring places, 14 NEBs and 13 saddles", "ionising": "It can give electrons to the conduction band. In r²SCAN the lowest such way found has its top 0.59 eV over the start. That is only an upper bound, and has no rate, since the band lies well over its true edge at this k-point.", "hops": "None with a converged saddle and its electrons trapped all the way was found within about 3.5 eV, which doesn't show that there is none."}], "note_on_the_runs": "A run of rough relaxations has up to four, with the time of all and the steps of the longest.", "run_times": ["rough r²SCAN relaxations of a search, in our DFT code, 11 runs (160 atoms): 65 to 561 s each on 8 vCPUs (AMD EPYC).", "rough r²SCAN bands, with their saddles and descents, in our DFT code, 63 runs (160 atoms): 105 to 1,573 s each on 8 vCPUs (AMD EPYC, Intel Xeon).", "r²SCAN saddle search and single point, in our DFT code, 3 runs (160 atoms): 295 to 336 s each on 8 vCPUs (AMD EPYC).", "single points in HSE06, DD-PBE0, HISS, with the search for lower states, in our DFT code, 6 runs (160 atoms): 34 to 40 s each on one H200.", "HSE06 saddle search and single point, in our DFT code, 3 runs (160 atoms): 25 to 73 s each on one H200.", "r²SCAN relaxation and single point, in our DFT code, 4 runs (160 atoms): 190 to 251 s each on 8 vCPUs (AMD EPYC).", "HSE06 relaxation and single point, in our DFT code, 3 runs (160 atoms): 18 to 26 s each on one H200.", "the whole cell's rough r²SCAN force constants, by finite differences, in our DFT code, 4 runs (160 atoms): 140 to 176 s each on one H200."]}